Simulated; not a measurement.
{"formula": "Ca3Al5", "space_group": "Cmcm", "property": "Bader charges", "method": {"name": "r²SCAN, with Bader's analysis of the density", "program": "our DFT code", "known_error": "In our tests on over 100 crystals, our DFT code's and VASP's mean charges of an element differed by 0.01 e in the median, and by about 0.3 e at most, in perchlorates, where our DFT code's match a calculation with all the electrons."}, "notes": ["Sites are numbered by element in the order of the structure's list, and are given only where an element's atoms differ by 0.05 e or more.", "A Bader charge is not an oxidation state: in a salt it's usually smaller, and in an alloy it also counts how the atoms share the space.", "Our own script averages the atoms' charges, and gives any maximum of the density on a bond between two like atoms of a non-metal or metalloid to those atoms.", "Electrons between the atoms, as in an electride, count as an atom's unless the density has a maximum there."], "structure": {"cell": {"a": 4.567, "b": 11.009, "c": 15.276}, "sites": [["Ca", "4c", 0, 0.1304, 0.25], ["Ca", "8f", 0, 0.4124, 0.1098], ["Al", "4c", 0, 0.8336, 0.25], ["Al", "8f", 0, 0.1142, 0.0349], ["Al", "8f", 0, 0.2907, 0.5975]], "relaxed_in": "r²SCAN", "starting_structure": "a guess, made by putting other elements into another crystal's structure, and relaxing or resizing it with learned potentials"}, "values": {"mean_charges_e": {"Ca": 1.32, "Al": -0.79}, "charges_of_unlike_sites_e": {"Al1": -1.23, "Al2": -0.68, "Al3": -0.68}, "mean_basin_volumes_Å3": {"Ca": 15.5, "Al": 29.1}}, "ground_state": {"method": "r²SCAN", "program": "our DFT code", "energy_above_hull_meV_per_atom": 25, "magnetic_order": "none"}, "run_times": {"this_property": ["Our DFT code, r²SCAN single point with Bader charges (16 atoms, 288 k-points): 13 s on 16 vCPUs (AMD EPYC)."]}}